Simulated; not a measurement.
{"material": "epitaxial BaTiO₃ on Ge(001), with 4 added O atoms", "what": "A dielectric film's permittivity, and the inverse capacitance of its ideal interface, calculated in r²SCAN+rVV10", "check_against_measurements": "Neither the interface capacitance nor the permittivity was checked against measurements on such a channel. On six capacitors the same method's interface capacitance failed its check, doing worse than guessing. So it is only this model interface's, and shouldn't be taken for a real device's.", "starting_cell": "A slab has 20 Å of the channel, at r²SCAN's lattice from VASP, under 15 Å of the insulator, in a cell of 65 Å² with vacuum on both sides. Hydrogen closes the channel's back, and one of its deep planes is held. The film's crystal is of the Pm-3m type, strained in the plane by +0.5%. The channel's top atoms form rows of dimers, with half a layer of Ba in their troughs, and the film begins and ends with a plane of its alkaline-earth oxide. The interface has no added oxygen, or one O on each atom of a dimer (four a cell), or one within each dimer too (six). Each was started at three shifts. r²SCAN in our DFT code (PAW, 500 eV) relaxed 9 slabs, to 0.04 eV/Å. The lowest sound one with each amount of oxygen is kept. The runs that made it aren't among those below.", "relaxation": "r²SCAN+rVV10 in our DFT code relaxed that cell again, to 0.01 eV/Å, on r²SCAN's lattice, at which it leaves the channel in slight tension (about 0.6% in Ge), with no spin and with only its lowest 3 Å held. No atom moved more than 0.44 Å. It wasn't searched for unstable modes.", "warnings": ["The channel is only about 2 to 3 nm thick, so it is a quantum well and not a wafer's inversion layer. The inverse capacitance includes the carriers' depth in it, and so depends on its thickness, on their sign and density, and on whether the interface holds them. In many such cells they spread through the whole well.", "The k-mesh is too coarse to resolve the subbands away from Γ, or any other valleys, and there is no spin–orbit coupling. Neither effect was tested."], "definitions": "The permittivity is along the film's normal. For a film of thickness t, 1/C per area is t/(ε ε₀) plus this one interface's inverse capacitance, and a capacitor's other interface adds its own. t counts from an arbitrary plane between the two sides, at the height 27.84 Å in the structure below, and each Å by which that plane is moved into the film adds 11.29/ε m²/F. A negative value only means that the film acts thinner than t. The added oxide thickness is the same quantity in Å of SiO₂. The channel's quantum capacitance is left out, and is a further term in series, which can be far larger.", "with_relaxed_ions": {"method": "r²SCAN+rVV10, on 3×3 k-points with 0.026 eV of Fermi–Dirac smearing. A charged sheet over the film draws in 3×10¹² holes per cm², and the values come from a straight line through the potential's change in the film. The ions relax in its field, at 0 K, with the film free along its normal and in shear but clamped in its plane. Constant forces cancel those that the first relaxation left.", "program": "Our DFT code (PAW, 500 eV)", "known_error": "The inverse capacitance depends on the model by several m²/F. Two of CaF₂ on Si(111), with 20 and 30 Å of Si, differ by 3.2. Four of SiO₂ on Si(001), with different bonding, were nearly 5 apart in a trial, which missed our bar of 2.9. The permittivity's error is unknown here. In thicker, unstrained crystalline films on metals it was a median of 4% from measurements, but four of five above 30 were 18 to 110% too high.", "warnings": ["Some of these results are doubtful; see the notes after them."], "why_null": "The field in the film is too small, or of the wrong sign, to give a permittivity.", "errors_from_the_lines_bend_and_any_leak_alone": {"permittivity": 500.0, "inverse_capacitance_m2_per_F": 0.3}, "static_permittivity": null, "inverse_interface_capacitance_m2_per_F": null, "added_oxide_thickness_A": null, "notes_on_the_results": {"warnings": ["The gate stack's results may be inaccurate because the permittivity varies by 125.0% near the middle of the film. Use a thicker film of one material.", "The film's permittivity is -405, but a stable dielectric's is at least 1. Check that the film's structure is stable, and that none of its atoms are conducting."]}}, "with_frozen_ions": {"method": "r²SCAN+rVV10, on 3×3 k-points with 0.026 eV of Fermi–Dirac smearing. A charged sheet over the film draws in 3×10¹² holes per cm², and the values come from a straight line through the potential's change in the film. The ions are frozen.", "program": "Our DFT code (PAW, 500 eV)", "known_error": "The inverse capacitance depends on the model by several m²/F. Two of CaF₂ on Si(111), with 20 and 30 Å of Si, differ by 3.2. Four of SiO₂ on Si(001), with different bonding, were nearly 5 apart in a trial, which missed our bar of 2.9. The permittivity's error is unknown here. In thicker, unstrained crystalline films on metals it was 5% too high on average.", "errors_from_the_lines_bend_and_any_leak_alone": {"permittivity": 0.03, "inverse_capacitance_m2_per_F": 0.09}, "electronic_permittivity": 5.72, "inverse_interface_capacitance_m2_per_F": 9.9, "added_oxide_thickness_A": 3.4}, "structure": {"about": "As relaxed above.", "cell_in_the_plane_A": [[8.033, 0.0], [0.0, 8.033]], "symbols": "Ge Ge Ge Ge Ge Ge Ge Ge Ge Ge Ge Ge Ge Ge Ge Ge Ge Ge Ge Ge Ge Ge Ge Ge Ge Ge Ge Ge Ge Ge Ge Ge Ge Ge Ge Ge Ge Ge Ge Ge Ge Ge Ge Ge Ge Ge Ge Ge Ge Ge Ge Ge Ge Ge Ge Ge Ge Ge Ge Ge H H H H H H H H O O O O Ba Ba O O O Ba O Ba Ba Ba Ti Ti O O Ti O Ti O O O O O O O O Ba O Ba Ba Ba Ti Ti O O Ti O Ti O O O O O O O O Ba O Ba Ba Ba Ti Ti O O Ti O Ti O O O O O O O O Ba O Ba Ba Ba", "positions_A": "0.71 4.02 27.09; 0.71 0.00 27.09; 3.31 0.00 27.09; 3.31 4.02 27.09; 0.13 6.03 25.74; 0.13 2.01 25.74; 3.88 6.03 25.74; 3.88 2.01 25.74; 2.01 6.03 24.18; 2.01 2.01 24.18; 6.02 6.03 24.46; 6.02 2.01 24.46; 2.01 4.02 22.81; 2.01 0.00 22.81; 6.02 0.00 23.02; 6.02 4.02 23.02; -0.05 4.02 21.51; -0.05 0.00 21.51; 4.06 0.00 21.51; 4.06 4.02 21.51; -0.03 6.03 20.10; -0.03 2.01 20.10; 4.05 6.03 20.10; 4.05 2.01 20.10; 2.01 6.03 18.73; 2.01 2.01 18.73; 6.02 6.03 18.66; 6.02 2.01 18.66; 2.01 4.02 17.31; 2.01 0.00 17.31; 6.02 0.00 17.26; 6.02 4.02 17.26; 0.01 4.02 15.88; 0.01 0.00 15.88; 4.01 0.00 15.88; 4.01 4.02 15.88; 0.01 6.03 14.47; 0.01 2.01 14.47; 4.01 6.03 14.47; 4.01 2.01 14.47; 2.01 6.03 13.06; 2.01 2.01 13.06; 6.02 6.03 13.08; 6.02 2.01 13.08; 2.01 4.02 11.66; 2.01 0.00 11.66; 6.02 0.00 11.67; 6.02 4.02 11.67; 0.00 4.02 10.26; 0.00 0.00 10.26; 4.02 0.00 10.26; 4.02 4.02 10.26; 0.00 6.03 8.85; 0.00 2.01 8.85; 4.02 6.02 8.85; 4.02 2.01 8.85; 2.01 6.02 7.47; 2.01 2.01 7.47; 6.02 6.02 7.47; 6.02 2.01 7.47; 2.01 4.83 6.50; 2.01 7.22 6.50; 2.01 3.21 6.50; 2.01 0.81 6.50; 6.02 4.83 6.50; 6.02 7.22 6.50; 6.02 0.81 6.50; 6.02 3.21 6.50; -0.23 4.02 28.59; -0.23 0.00 28.59; 4.25 0.00 28.59; 4.25 4.02 28.59; 6.02 6.03 28.64; 6.03 2.01 28.64; 1.99 1.98 43.11; 2.03 6.00 43.11; 6.00 1.98 43.11; 0.01 8.06 43.06; 6.04 6.00 43.11; 0.02 4.05 43.06; 3.99 8.06 43.06; 4.00 4.05 43.06; 2.04 2.07 41.20; 1.97 6.09 41.20; 2.01 7.99 41.20; 2.01 3.98 41.20; 6.06 2.07 41.24; -0.04 1.99 41.20; 5.99 6.09 41.24; 0.02 6.01 41.20; 6.02 7.99 41.20; 6.02 3.98 41.20; 3.99 1.99 41.20; 4.05 6.01 41.20; 1.98 1.98 39.21; 2.03 6.00 39.21; 6.00 1.99 39.15; 0.00 8.06 39.16; 6.04 6.00 39.15; 0.01 4.04 39.16; 4.00 8.06 39.16; 4.02 4.04 39.16; 2.08 2.08 37.18; 1.93 6.10 37.18; 2.00 7.97 37.22; 2.01 3.96 37.22; 6.09 2.09 37.23; -0.06 1.99 37.20; 5.95 6.10 37.23; 0.04 6.00 37.20; 6.02 7.98 37.18; 6.02 3.96 37.18; 3.98 1.99 37.20; 4.07 6.00 37.20; 2.00 1.98 35.26; 2.01 6.00 35.26; 6.02 2.01 35.16; -0.01 8.04 35.22; 6.03 6.02 35.16; 0.00 4.03 35.22; 4.02 8.04 35.22; 4.03 4.03 35.22; 1.95 2.05 33.19; 2.06 6.06 33.19; 2.01 8.01 33.26; 2.01 3.99 33.26; 5.97 1.94 33.20; 0.02 2.01 33.20; 6.07 5.96 33.20; -0.05 6.03 33.20; 6.02 8.08 33.14; 6.02 4.06 33.14; 4.06 2.01 33.20; 4.00 6.03 33.20; 2.02 1.99 31.35; 1.99 6.01 31.35; 6.03 2.03 31.15; 0.07 8.03 31.31; 6.01 6.05 31.15; 0.07 4.02 31.30; 3.94 8.03 31.30; 3.94 4.01 31.31"}, "run_times": ["r²SCAN+rVV10 relaxation of the stack in our DFT code (142 atoms): 869 s on 16 vCPUs (AMD EPYC).", "r²SCAN+rVV10 gating of the stack with frozen ions in our DFT code (142 atoms): 824 s on 16 vCPUs (AMD EPYC).", "r²SCAN+rVV10 gating of the stack with relaxed ions in our DFT code (142 atoms): 3,319 s on 32 vCPUs (AMD EPYC)."]}